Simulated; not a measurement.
{"material": "P-3m1 HfTe₂(0001) on R-3m Bi₂GeTe₄(0001)", "family": "metals on semiconductors and insulators", "design": {"substrate": "Bi2GeTe4", "film": "HfTe2", "fit": 1}, "method": "One abrupt interface between two stoichiometric slabs in vacuum, at 0 K, with the film strained to the substrate. Indices are on the axes of each space group's standard setting. Each crystal was relaxed beforehand in r²SCAN+rVV10 in VASP. The learned potential PET-MAD ranked its faces and endings, and with D3 chose the arrangement, and but for magnetic metals and some other magnets set the film's thinning and inner displacements and each slab's far face, which DFT holds as they are. r²SCAN+rVV10 in our DFT code (PAW, 480 eV, dipole correction) relaxed up to 6 Å on each side of the interface, and the same atoms of each slab alone, for up to three pairs of endings. The values are those of the pair with the highest work of separation less the cost of its two cuts, which is the potential's less what the bare slabs gain in DFT. Band edges are those of the unstrained bulk crystals in HSE06, plus any spin–orbit shift, lined up by the atoms' potentials in each slab's middle, and followed to the interface along any field there. The spin–orbit shifts of Bi₂GeTe₄ are HSE06's own, on that build. They're how far the whole zone's edges move, against the mean potential, when the coupling is turned on.", "check_against_measurements": {"summary": "The barriers were compared with published measurements on 249 pairs, whatever face was measured and with a pair's two barriers related by its measured gap, and were 0.45 eV off for electrons and 0.53 for holes (root mean square), with the largest misses on wide gaps. Their differences between two substrates under one metal beat predicting none, though for electrons only narrowly without the gaps of over 5 eV, but those between two metals on one substrate didn't: they were 0.44 eV off against 0.38, though 70% of those measured at 0.2 eV or more had the right sign. The works were compared with those of 62 pairs, mostly from liquid drops on ceramics or glass and then raised by 28% (the median by which the solid metals' calculated surface energies exceed their liquids' measured surface tensions), and were 0.76 J/m² too high on average, most of all on nitrides, SiC and diamond, and their differences were worse than predicting none (1.04 against 0.54 J/m²). The dipole is unchecked. Where two metals' barriers were calculated to differ by 0.65 eV or more, the measured difference was typically a third of that, so a ranking of metals is the calculation's, and may not hold in real contacts. The 25 electron barriers that were calculated at 0.6 eV or less, with 1.5 eV or more for holes, were 0.5 eV too low on average. About a fifth of the library was added after this comparison: most of its magnets, ordered alloys and semimetals, every crystal of over 24 atoms, and those with Pr, Nd or a noble gas. Eleven electron barriers with those metals, seven of them Cr's, were then 0.77 eV off, or 0.43 without Cr on BN, which was 2.2 eV too low. Three more were stopped unfinished.", "properties": {"electron barrier": {"bar": "missed, with an error in a change of substrate of 0.63 eV, against a bar of 0.40 and 1.31 for predicting no change", "least_change_taken_as_resolved": "0.65 eV"}, "hole barrier": {"bar": "missed, with an error in a change of substrate of 0.80 eV, against a bar of 0.40 and 1.71 for predicting no change", "least_change_taken_as_resolved": "0.8 eV"}}, "failed": {"a barrier's change between two metals on one substrate": "an error of 0.44 eV, against a bar of 0.40 and 0.38 for predicting no change", "work of separation": "an error in a change of 1.04 J/m², against a bar of 0.45 and 0.54 for predicting no change"}}, "known_limit": "Against measurements of liquid metals on crystals with a gap, this method's works of separation did worse than predicting no change. They are those of ideal, clean faces, and can be many times the measured ones, above all on diamond, SiC and nitrides. Our DFT code often warns that a k-mesh, which is shifted off Γ, lacks the crystal's symmetry. For 107 bulk crystals with that warning, the HSE06 gaps were within 0.1 eV of VASP's. Its effect on the slabs is untested.", "warnings": ["Nothing tests how far the two crystals would react in time, or whether this interface could be grown. Other faces, endings or oxygen contents can give very different values."], "caution": "Some of these results are doubtful; see the notes after them.", "substrate": {"formula": "Bi2GeTe4", "space_group": "R-3m", "lattice_lengths_A": [4.333, 4.333, 42.277], "face": "(0001)", "cells_in_the_ending": 1, "outer_planes_before_relaxing": "Te, Bi at 1.7 Å", "on_the_relaxed_bare_face": "each element's outermost atom lies at a depth of 0.0 Å for Te, 1.7 Å for Bi and 5.5 Å for Ge", "hse06_gap_eV": 0.11, "r2scan_rvv10_gap_without_spin_orbit_coupling_eV": 0.88, "spin_orbit_coupling_included": true, "bare_ionisation_energy_eV": 5.12, "bare_electron_affinity_eV": 5.01}, "film": {"formula": "HfTe2", "space_group": "P-3m1", "lattice_lengths_A": [3.964, 3.964, 6.768], "face": "(0001)", "cells_in_the_ending": 1, "outer_planes_before_relaxing": "Te, Hf at 1.7 Å", "on_the_relaxed_bare_face": "each element's outermost atom lies at a depth of 0.0 Å for Te and 1.8 Å for Hf", "note": "The lattice lengths are the unstrained crystal's, and the bare levels the strained film's.", "bare_work_function_eV": 4.75}, "fit": "9 cells of HfTe₂(0001) on 7 of Bi₂GeTe₄(0001), with [2-1-10] along [41-50], in 113.8 Å² and 152 atoms; the film is strained by −3.6% and −3.6% in the plane and +2.8% along its normal", "values": {"electron_barrier_eV": null, "hole_barrier_eV": null, "work_of_separation_J_per_m2": 0.26, "shortest_distance_across_A": 3.69, "interface_dipole_eV": null}, "standard_errors": {"electron_barrier_eV": null, "hole_barrier_eV": null, "interface_dipole_eV": null}, "definitions": {"electron_barrier_eV": "The substrate's conduction edge less the Fermi level.", "hole_barrier_eV": "The Fermi level less the substrate's valence edge.", "work_of_separation_J_per_m2": "The energy to part the interface into two relaxed slabs, with the film still strained.", "shortest_distance_across_A": "The shortest distance between an atom of the substrate and one of the film.", "interface_dipole_eV": "How far joining raises the film's levels against the substrate's, from where a common vacuum level puts them.", "standard_errors": "Rough allowances for tied endings, a field in a slab, charge in r²SCAN's bands or a semimetal's gap on the k-mesh. They aren't statistical, and leave out the method's own error."}, "search": ["the learned potential PET-MAD, with D3's dispersion, relaxed 32 placings, and has a work of separation of 0.28 J/m² for this one", "Bi₂GeTe₄ ends, before relaxing and in one cell of its face, in Te, Bi at 1.7 Å", "HfTe₂ ends, before relaxing and in one cell of its face, in Te, Hf at 1.7 Å"], "other_endings": [], "bonding": "shortest distance across 3.69 Å (Te–Te, the film's atom first); contacts within 1.17 times their covalent radii and 0.7 Å of both atoms' shortest: none", "structure": {"cell_A": [[-2.166, 11.256, 0.0], [-8.665, -7.504, 0.0], [0.0, 0.0, 53.76]], "symbols": "Te Bi Te Ge Te Bi Te Te Bi Te Ge Te Bi Te Te Bi Te Ge Te Bi Te Te Bi Te Ge Te Bi Te Te Bi Te Ge Te Bi Te Te Bi Te Ge Te Bi Te Te Bi Te Ge Te Bi Te Te Bi Te Ge Te Bi Te Te Bi Te Ge Te Bi Te Te Bi Te Ge Te Bi Te Te Bi Te Ge Te Bi Te Te Bi Te Ge Te Bi Te Te Bi Te Ge Te Bi Te Te Bi Te Ge Te Bi Te Te Hf Te Te Hf Te Te Hf Te Te Hf Te Te Hf Te Te Hf Te Te Hf Te Te Hf Te Te Hf Te Te Hf Te Te Hf Te Te Hf Te Te Hf Te Te Hf Te Te Hf Te Te Hf Te Te Hf Te Te Hf Te", "substrate_atoms": 98, "positions_from_the_learned_potential_A": [[-4.33, -2.5, 7.29], [-8.66, 0.0, 9.03], [-6.5, -1.25, 11.14], [-4.33, -2.5, 12.78], [-8.67, -0.0, 14.42], [-6.5, -1.25, 16.52], [-4.33, -2.5, 18.26], [-4.33, -0.0, 21.38], [-6.5, -1.25, 23.13], [-4.33, -2.5, 25.22], [-6.5, -3.75, 26.87], [-6.5, -1.25, 28.48], [-4.35, -2.5, 30.6], [-6.51, -3.74, 32.36], [-6.5, 1.25, 7.29], [-10.83, 3.75, 9.03], [-8.66, 2.5, 11.14], [-6.5, 1.25, 12.78], [-10.83, 3.75, 14.42], [-8.67, 2.5, 16.52], [-6.5, 1.25, 18.26], [-6.5, 3.75, 21.38], [-8.67, 2.5, 23.13], [-6.5, 1.25, 25.22], [-8.67, -0.0, 26.87], [-8.67, 2.5, 28.51], [-6.49, 1.24, 30.6], [-8.66, 0.02, 32.36], [-2.16, 1.25, 7.29], [-6.49, 3.75, 9.03], [-4.33, 2.5, 11.14], [-2.17, 1.25, 12.78], [-6.5, 3.75, 14.42], [-4.33, 2.5, 16.52], [-2.17, 1.25, 18.26], [-2.17, 3.75, 21.38], [-4.33, 2.5, 23.13], [-2.17, 1.25, 25.22], [-4.33, -0.0, 26.87], [-4.33, 2.5, 28.5], [-2.16, 1.24, 30.61], [-4.33, -0.01, 32.36], [-4.33, 5.0, 7.29], [-6.49, -3.75, 9.03], [-6.5, 6.26, 11.14], [-4.33, 5.0, 12.78], [-6.5, -3.75, 14.42], [-6.5, 6.25, 16.52], [-4.33, 5.0, 18.26], [-4.33, 7.5, 21.38], [-6.5, 6.25, 23.13], [-4.33, 5.0, 25.22], [-6.5, 3.75, 26.87], [-6.5, 6.25, 28.5], [-4.34, 5.0, 30.59], [-6.49, 3.72, 32.33], [-8.66, 5.0, 7.29], [-2.16, 3.75, 9.03], [-8.66, -5.0, 11.14], [-8.67, 5.0, 12.78], [-2.17, 3.75, 14.42], [-8.67, -5.0, 16.52], [-8.67, 5.0, 18.26], [-6.5, -3.75, 21.38], [-8.67, -5.0, 23.13], [-8.67, 5.0, 25.22], [0.0, 0.0, 26.87], [-8.66, -5.0, 28.51], [-8.67, 5.0, 30.62], [-8.67, -7.49, 32.38], [-8.66, -2.5, 7.29], [-4.33, 7.51, 9.03], [-2.16, 6.26, 11.14], [-8.67, -2.5, 12.78], [-4.33, 7.5, 14.42], [-2.17, 6.25, 16.52], [-8.67, -2.5, 18.26], [-8.67, -0.0, 21.38], [-2.17, 6.25, 23.13], [-8.67, -2.5, 25.22], [-2.17, 3.75, 26.87], [-2.17, 6.26, 28.51], [-8.65, -2.49, 30.6], [-2.14, 3.77, 32.32], [-2.16, 8.76, 7.29], [-4.33, 0.0, 9.03], [-2.16, -1.25, 11.14], [-2.17, 8.76, 12.78], [-4.33, -0.0, 14.42], [-2.17, -1.25, 16.52], [-2.17, 8.76, 18.26], [-0.0, -0.0, 21.38], [-2.17, -1.25, 23.13], [-2.17, 8.76, 25.22], [-4.33, 7.5, 26.87], [-2.17, -1.24, 28.51], [-2.16, 8.77, 30.62], [-4.37, 7.51, 32.33], [-2.09, 5.58, 46.47], [-4.25, 5.16, 44.66], [-3.53, 7.25, 42.85], [-2.08, 5.58, 39.54], [-4.26, 5.17, 37.75], [-3.53, 7.24, 35.93], [-2.81, 9.33, 46.47], [-2.81, -2.35, 44.66], [-2.09, -0.25, 42.85], [-2.81, 9.34, 39.53], [-2.81, -2.34, 37.72], [-2.1, -0.26, 35.89], [-1.37, 1.83, 46.47], [-3.53, 1.41, 44.66], [-2.81, 3.5, 42.85], [-1.38, 1.82, 39.53], [-3.55, 1.4, 37.72], [-2.84, 3.49, 35.94], [-7.87, 0.58, 46.47], [-10.03, 0.16, 44.66], [-9.31, 2.25, 42.85], [-7.86, 0.58, 39.53], [-10.02, 0.16, 37.72], [-9.31, 2.25, 35.89], [-8.59, 4.33, 46.47], [-8.59, -7.35, 44.66], [-7.86, -5.25, 42.85], [-8.6, 4.34, 39.52], [-8.59, -7.35, 37.7], [-7.88, -5.25, 35.89], [-7.14, -3.17, 46.47], [-9.31, -3.6, 44.66], [-8.59, -1.5, 42.85], [-7.15, -3.16, 39.53], [-9.32, -3.6, 37.72], [-8.6, -1.53, 35.9], [-4.98, 3.08, 46.47], [-7.14, 2.66, 44.66], [-6.42, 4.75, 42.85], [-4.99, 3.07, 39.55], [-7.15, 2.67, 37.72], [-6.42, 4.77, 35.93], [-5.7, 6.83, 46.47], [-5.7, -4.85, 44.66], [-4.98, -2.75, 42.85], [-5.72, 6.85, 39.54], [-5.71, -4.83, 37.72], [-4.97, -2.75, 35.89], [-4.26, -0.67, 46.47], [-6.42, -1.09, 44.66], [-5.7, 1.0, 42.85], [-4.27, -0.68, 39.53], [-6.42, -1.09, 37.7], [-5.72, 1.01, 35.89]], "relaxed_positions_A": [[-4.33, -2.5, 7.29], [-8.66, 0.0, 9.03], [-6.5, -1.25, 11.14], [-4.33, -2.5, 12.78], [-8.67, 0.0, 14.42], [-6.5, -1.25, 16.52], [-4.33, -2.5, 18.26], [-4.33, 0.0, 21.38], [-6.5, -1.25, 23.13], [-4.33, -2.5, 25.22], [-6.5, -3.75, 26.87], [-6.5, -1.25, 28.48], [-4.35, -2.5, 30.6], [-6.51, -3.74, 32.36], [-6.5, 1.25, 7.29], [-10.83, 3.75, 9.03], [-8.66, 2.5, 11.14], [-6.5, 1.25, 12.78], [-10.83, 3.75, 14.42], [-8.67, 2.5, 16.52], [-6.5, 1.25, 18.26], [-6.5, 3.75, 21.38], [-8.67, 2.5, 23.13], [-6.5, 1.25, 25.22], [-8.67, 0.0, 26.87], [-8.67, 2.5, 28.51], [-6.49, 1.24, 30.6], [-8.66, 0.02, 32.36], [-2.16, 1.25, 7.29], [-6.49, 3.75, 9.03], [-4.33, 2.5, 11.14], [-2.17, 1.25, 12.78], [-6.5, 3.75, 14.42], [-4.33, 2.5, 16.52], [-2.17, 1.25, 18.26], [-2.17, 3.75, 21.38], [-4.33, 2.5, 23.13], [-2.17, 1.25, 25.22], [-4.33, 0.0, 26.87], [-4.33, 2.5, 28.5], [-2.16, 1.24, 30.61], [-4.33, -0.01, 32.36], [-4.33, 5.0, 7.29], [-6.49, -3.75, 9.03], [-6.5, 6.26, 11.14], [-4.33, 5.0, 12.78], [-6.5, -3.75, 14.42], [-6.5, 6.25, 16.52], [-4.33, 5.0, 18.26], [-4.33, 7.5, 21.38], [-6.5, 6.25, 23.13], [-4.33, 5.0, 25.22], [-6.5, 3.75, 26.87], [-6.5, 6.25, 28.5], [-4.34, 5.0, 30.59], [-6.49, 3.72, 32.33], [-8.66, 5.0, 7.29], [-2.16, 3.75, 9.03], [-8.66, -5.0, 11.14], [-8.67, 5.0, 12.78], [-2.17, 3.75, 14.42], [-8.67, -5.0, 16.52], [-8.67, 5.0, 18.26], [-6.5, -3.75, 21.38], [-8.67, -5.0, 23.13], [-8.67, 5.0, 25.22], [0.0, 0.0, 26.87], [-8.66, -5.0, 28.51], [-8.67, 5.0, 30.62], [-8.67, -7.49, 32.38], [-8.66, -2.5, 7.29], [-4.33, 7.51, 9.03], [-2.16, 6.26, 11.14], [-8.67, -2.5, 12.78], [-4.33, 7.5, 14.42], [-2.17, 6.25, 16.52], [-8.67, -2.5, 18.26], [-8.67, 0.0, 21.38], [-2.17, 6.25, 23.13], [-8.67, -2.5, 25.22], [-2.17, 3.75, 26.87], [-2.17, 6.26, 28.51], [-8.65, -2.49, 30.6], [-2.14, 3.77, 32.32], [-2.16, 8.76, 7.29], [-4.33, 0.0, 9.03], [-2.16, -1.25, 11.14], [-2.17, 8.76, 12.78], [-4.33, 0.0, 14.42], [-2.17, -1.25, 16.52], [-2.17, 8.76, 18.26], [0.0, 0.0, 21.38], [-2.17, -1.25, 23.13], [-2.17, 8.76, 25.22], [-4.33, 7.5, 26.87], [-2.17, -1.24, 28.51], [-2.16, 8.77, 30.62], [-4.37, 7.51, 32.33], [-2.09, 5.58, 46.47], [-4.25, 5.16, 44.66], [-3.53, 7.25, 42.85], [-2.08, 5.58, 39.54], [-4.26, 5.17, 37.75], [-3.53, 7.24, 35.93], [-2.81, 9.33, 46.47], [-2.81, -2.35, 44.66], [-2.09, -0.25, 42.85], [-2.81, 9.34, 39.53], [-2.81, -2.34, 37.72], [-2.1, -0.26, 35.89], [-1.37, 1.83, 46.47], [-3.53, 1.41, 44.66], [-2.81, 3.5, 42.85], [-1.38, 1.82, 39.53], [-3.55, 1.4, 37.72], [-2.84, 3.49, 35.94], [-7.87, 0.58, 46.47], [-10.03, 0.16, 44.66], [-9.31, 2.25, 42.85], [-7.86, 0.58, 39.53], [-10.02, 0.16, 37.72], [-9.31, 2.25, 35.89], [-8.59, 4.33, 46.47], [-8.59, -7.35, 44.66], [-7.86, -5.25, 42.85], [-8.6, 4.34, 39.52], [-8.59, -7.35, 37.7], [-7.88, -5.25, 35.89], [-7.14, -3.17, 46.47], [-9.31, -3.6, 44.66], [-8.59, -1.5, 42.85], [-7.15, -3.16, 39.53], [-9.32, -3.6, 37.72], [-8.6, -1.53, 35.9], [-4.98, 3.08, 46.47], [-7.14, 2.66, 44.66], [-6.42, 4.75, 42.85], [-4.99, 3.07, 39.55], [-7.15, 2.67, 37.72], [-6.42, 4.77, 35.93], [-5.7, 6.83, 46.47], [-5.7, -4.85, 44.66], [-4.98, -2.75, 42.85], [-5.72, 6.85, 39.54], [-5.71, -4.83, 37.72], [-4.97, -2.75, 35.89], [-4.26, -0.67, 46.47], [-6.42, -1.09, 44.66], [-5.7, 1.0, 42.85], [-4.27, -0.68, 39.53], [-6.42, -1.09, 37.7], [-5.72, 1.01, 35.89]], "largest_force_eV_per_A": 0.066}, "notes_on_the_results": {"warnings": ["Spin–orbit coupling may close or invert Bi₂GeTe₄'s gap, so its edges may be out by a few tenths of an eV.", "HfTe₂ has few states at its Fermi level, which its faces, strain or doping can therefore move, and it's calculated without spin–orbit coupling.", "The comparison with measurements had no search of the whole zone, and took every spin–orbit shift from r²SCAN, so it doesn't test how the edges of Bi₂GeTe₄ are found here."], "why_null": "Values of electron_barrier_eV, hole_barrier_eV and interface_dipole_eV that aren't known to be sound are left out."}, "run_times": ["structure search with the learned potential PET-MAD and D3 (152 atoms): 124 s on 16 vCPUs (Intel Xeon).", "r²SCAN+rVV10 potentials and edges of a bulk crystal in our DFT code (7 atoms): 7 s on 16 vCPUs (AMD EPYC).", "HSE06 band edges of a bulk crystal in our DFT code (7 atoms): 14 s on 16 vCPUs (AMD EPYC).", "r²SCAN+rVV10 relaxation of a slab in our DFT code, 3 runs (54 to 152 atoms): 27 to 267 s each on 16 vCPUs (AMD EPYC).", "r²SCAN+rVV10 single point of a slab in our DFT code (152 atoms): 592 s on 60 vCPUs (Intel Xeon).", "r²SCAN+rVV10 single point of a slab in our DFT code, 2 runs (54 to 98 atoms): 88 to 242 s each on 16 vCPUs (AMD EPYC).", "HSE06 band edges of Bi₂GeTe₄, at listed points and over the zone, in our DFT code (7 atoms): 21 s on 16 vCPUs (Intel Xeon).", "HSE06 band edges of Bi₂GeTe₄ over the zone, without and with spin–orbit coupling, each started from r²SCAN, in our DFT code (7 atoms): 93 s on 16 vCPUs (Intel Xeon)."]}